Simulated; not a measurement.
{"reaction": "SiCl4 + SiH4 → SiH3SiCl3 + HCl", "what": "Silylation in the gas: the SiH3 of SiH4 takes the place of Cl on Si, and that leaves with its H.", "about": "One reaction of two uncharged molecules in the gas. The first is a precursor for atomic layer or chemical vapour deposition, a fragment of one or the product of its earlier exchanges, and the other a co-reactant, etchant, by-product or radical that it may meet. Such reactions run where doses overlap, and are only analogues of those on a surface. The reaction was listed by rule, so the same pair may react faster in another way, and its molecules may never have been made. Each is taken as a monomer, though some, such as BH3 and many of Al's, dimerise. Formulas show which atoms are joined, and no multiple bonds.", "method": {"program": "PySCF 2.15.1, in Gaussian basis sets with density fitting. Elements beyond Kr have scalar-relativistic core potentials, and lighter ones no relativity.", "search": "The learned potential OrbMol-v2 searched each molecule's shapes, conformers and spins. It sought the path from random guesses with the bonds half made, and by drawing the free molecules together, and followed each saddle down on both sides. Isomers of one complex are taken to interconvert freely.", "structures": "The lowest few forms of each molecule and the lowest path's saddles were relaxed in ωB97X-D3(BJ), in def2-TZVP with def2-SVP on C and H. So were that path's intermediates, and the reactants' complex and the deepest one where the potential binds them by over 34 kJ/mol, in one whole spin. That functional also gave the harmonic vibrations (by finite differences), the dipoles, the Mayer bond orders and the Hirshfeld charges, whose free atoms are spherical, spin-restricted Hartree–Fock ones.", "energies": "Single points on those structures in def2-TZVPD, with no counterpoise correction. ωB97M-V is the main method, and each molecule has the spin that is lowest in it. Open shells are unrestricted, and so is a singlet saddle, pair's complex or molecule with a partly filled d shell, where ωB97X-D3(BJ) finds that lower. Those states were tested for stability only in that functional, from which the others start. The d⁰ molecules of Cr, Ru and Os were tested too, unless a doubt says otherwise, but are taken as open shells only where all four functionals prefer that by 8 kJ/mol or more, since exact exchange favours it. Other singlet molecules are restricted and untested. r²SCAN has no exact exchange, and usually puts barriers too low. Spin–orbit coupling is left out, but for the levels of free O, OH and halogen atoms, which are from separate first-order PBE0 runs in our DFT code.", "CCSD(T)": "On restricted Hartree–Fock orbitals with a frozen core, in def2-TZVPP, plus MP2's change on going to def2-QZVPP. It isn't extrapolated to a complete basis. Transition metals' outer s and p shells, and the d shells of Ga to Br and In to I, are correlated in these valence bases with no counterpoise correction, which overbinds their saddles and complexes (by up to 26 kJ/mol, or 39%, in a few tests in MP2).", "thermal_terms": "Ideal gases at 1 bar, of rigid rotors with unscaled harmonic vibrations, each in one conformer. The entropy of modes under about 100 cm⁻¹ is damped by Grimme's formula. All the methods share these terms.", "rates": "Transition-state theory from the free reactants over each saddle, with Eckart's tunnelling. That is in series with their meeting, as hard spheres 5 Å across, and with the products' parting, by detailed balance with such a meeting (or for a single product, with its falling apart at kT/h). They're forward rates, in the limit of high pressure, with any complex in a steady state. An error of 10 kJ/mol changes one eightfold at 300 °C. The shared entropies' error can be tenfold too, and isn't in the spread."}, "known_errors": ["Against measurements on small molecules, ωB97M-V missed three of our five marks. Its reaction enthalpies are off by 7 kJ/mol on average (8%) in 27 cases with no transition metal, which passed, and by 20 (24%) in 14 with one, which missed. Its 16 rates of abstraction are off threefold on average, which passed. Its 12 other rates are off twentyfold, and their changes between like cases by 106%, which missed. The worst are its only two of transition metals: Ti(NMe2)4 with NH3 is ten million times too slow, for no known reason, and Fe(CO)4 with H2, which changes spin, 20,000 times too fast. Its 20 activation energies are off by 7 kJ/mol (42%), which missed. In that order CCSD(T), which lacks that Ti case, is off by 6%, 16%, elevenfold, eightfold and 21%. Four more cases have no calculated rate. Nearly all the rates are of silanes and germanes, and none is of Mo, W, Ru, Rh or Ir, nor of an exchange between centres, a silylation, an addition to an oxo or a transfer of O.", "In 47 random cases with a rate, most of them small, a separate search from other random starts gave one over ten times higher in 1 (2%), by 300,000 times, and over ten times lower in 2.", "DFT refines only the potential's lowest saddle for a stage, unless that fails. "], "molecules": {"SiCl4": {"spin": "singlet", "reacting_bonds": ["Si–Cl 2.02 Å, order 1.25"], "charges_e": ["Si +0.34"], "dipole_D": 0.01, "symmetry_number": 12}, "SiH4": {"spin": "singlet", "reacting_bonds": ["H–Si 1.48 Å, order 0.96"], "dipole_D": 0.0, "symmetry_number": 12}, "SiH3SiCl3": {"spin": "singlet", "reacting_bonds": ["Si–Si 2.31 Å, order 0.94"], "charges_e": ["Si +0.26"], "dipole_D": 1.57, "symmetry_number": 3}, "HCl": {"spin": "singlet", "reacting_bonds": ["H–Cl 1.28 Å, order 0.99"], "dipole_D": 1.26, "symmetry_number": 1}}, "reaction_enthalpy_at_298_K_kJ_mol": {"ωB97M-V": 90.9, "PW6B95-D3(BJ)": 83.6, "PBE0-D3(BJ)": 75.6, "r²SCAN-D4": 85.6, "CCSD(T)": 86.0, "range": "15.3 kJ/mol, 18% of their mean size", "signs": "agree"}, "of_which_zero_point_kJ_mol": -2.7, "reaction_entropy_at_298_K_J_mol_K": 23.3, "ωB97M-V_reaction_free_energy_at_1_bar_kJ_mol": {"100 °C": 82.5, "200 °C": 80.4, "300 °C": 78.2, "400 °C": 75.9}, "paths": [{"whole_spin": "singlet", "tries": 192, "path": "The lowest found. A lower one may exist.", "stages": [{"saddle_between": "the reactants' complex and the products' complex, by descents in DFT", "imaginary_mode_cm-1": "982i", "enthalpy_over_the_free_reactants_at_298_K_kJ_mol": {"ωB97M-V": 272.6, "PW6B95-D3(BJ)": 255.1, "PBE0-D3(BJ)": 240.5, "r²SCAN-D4": 244.3, "CCSD(T)": 277.9, "range": "37.4 kJ/mol, 14% of their mean size", "signs": "agree"}, "of_which_zero_point_kJ_mol": -1.2, "entropy_at_298_K_J_mol_K": -124.7, "parting": ["Si–Cl 2.53 Å, order 0.55", "H–Si 1.76 Å, order 0.32"], "forming": ["Si–Si 2.59 Å, order 0.53", "H–Cl 1.68 Å, order 0.30"], "other_bonds_between_the_two": ["Si–H 1.68 Å, order 0.31", "Cl–Si 3.40 Å, order 0.12"], "charge_on_the_first_reactants_atoms_e": -0.18, "structure_Å": "Cl 0.00 0.00 0.00; Si 1.86 0.81 0.50; Cl 2.73 -0.78 1.37; Cl 3.66 2.26 1.53; Cl 2.48 1.44 -1.31; Si 0.28 2.31 1.89; H 1.99 2.11 1.56; H -0.35 1.25 2.70; H -0.53 2.84 0.78; H 0.79 3.41 2.75"}]}], "rates": {"°C": [100, 200, 300, 400], "log10_rate_constant_cm3_per_molecule_and_s": {"ωB97M-V": [-50.8, -42.7, -37.4, -33.6], "PW6B95-D3(BJ)": [-48.4, -40.8, -35.8, -32.2], "PBE0-D3(BJ)": [-46.3, -39.2, -34.4, -31.1], "r²SCAN-D4": [-46.9, -39.6, -34.8, -31.4], "CCSD(T)": [-51.6, -43.3, -37.8, -34.0], "range": [5.3, 4.1, 3.4, 2.9]}, "ωB97M-V_log10_chance_per_collision": [-41.5, -33.4, -28.1, -24.3], "ωB97M-V_limited_at_300_°C_by": "a saddle", "ωB97M-V_tunnelling_factor_at_the_highest_saddle": [2.0, 1.5, 1.3, 1.2]}, "run_times": ["search over shapes, conformers and spins, with the learned potential OrbMol-v2, 4 runs (2 to 8 atoms): 10 to 17 s each on 4 vCPUs (AMD EPYC, Intel Xeon).", "ωB97X-D3(BJ) relaxations and vibrations, and single points in four functionals, in PySCF, 2 runs (5 to 8 atoms): 105 to 130 s each on 8 vCPUs (AMD EPYC).", "ωB97X-D3(BJ) relaxations and vibrations, and single points in four functionals, in PySCF, 2 runs (2 to 5 atoms): 8 to 24 s each on 4 vCPUs (AMD EPYC).", "search for a reaction's path, with the learned potential OrbMol-v2, 2 runs (10 atoms): 255 to 295 s each on 16 vCPUs (AMD EPYC).", "ωB97X-D3(BJ) saddle search and vibrations, and single points in four functionals, in PySCF (10 atoms): 1,267 s on 8 vCPUs (AMD EPYC).", "CCSD(T) in a triple-zeta basis, and MP2 in that and a quadruple-zeta one, in PySCF (10 atoms): 823 s on 16 vCPUs (AMD EPYC).", "CCSD(T) in a triple-zeta basis, and MP2 in that and a quadruple-zeta one, in PySCF, 2 runs (5 to 8 atoms): 164 to 326 s each on 8 vCPUs (AMD EPYC).", "CCSD(T) in a triple-zeta basis, and MP2 in that and a quadruple-zeta one, in PySCF, 2 runs (2 to 5 atoms): 4 to 38 s each on 4 vCPUs (AMD EPYC)."]}